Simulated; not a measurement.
{"film": "amorphous In–Hf–Zn oxide (In:Hf:Zn = 3:1:2)", "defect": "an oxygen vacancy", "series": "Oxygen vacancies in amorphous In–Hf–Zn oxide (In:Hf:Zn = 3:1:2), from site to site", "method": "Plane-wave PAW DFT in our DFT code, at the one k-point (¼, ¼, ¼) and at the film's own fixed lattice. r²SCAN found the structures, with the middle of a smooth cutoff at 330 eV in the searches and then at 540 eV. HSE06, DD-PBE0 and HISS are single points at those structures, at 510 eV. DD-PBE0 has 1/ε∞ = 0.251 of exact exchange, by the film's calculated ε∞, and HISS is a double range-separated hybrid. An even number of electrons was relaxed without spin, and then tested for a lower magnetic state in r²SCAN, but in the hybrids only at saddles with a narrow gap. \"HSE06, relaxed\" is no single point, but has each structure converged again in HSE06. At each charge DFT relaxed starting structures about the site, and for a full shell that stayed there a learned potential proposed more. The lowest form at the site was taken, which needn't be the lowest in the cell. Where hops were searched, it then settled, step by step, into any lower minimum that it reaches with its electrons kept, either over less than 0.2 eV or, if that minimum is no hop away, by a way no higher than its lowest hop. Values are for the settled form unless they say otherwise. A vacancy lies at that O site of the perfect film which is left over when all O are matched to those by the least movement, so it can move while trapped electrons stay on some of the same metals. An ionised one often settles at another site, and its main level then includes that move. Annealing, which wasn't done, would let an ionised one find lower sites and the glass close up further about it, and so raise its levels. Where no other start held two electrons, some moved metals or an O by 1 to 3 Å to make room for them, and how fast such a form arises is unknown. A hop moves an O or H by over 1.5 Å to another site, or changes what an H is bonded to. It keeps any trapped electrons at every minimum and saddle on its way, and in r²SCAN has a barrier back of at least 0.15 eV. Its barrier is r²SCAN's highest saddle over the start, with no zero-point energy or correction for images. Where it has several, those within 0.1 eV of that one were tested too, and some lower ones, as where its prefactor is large. Its rate adds the waiting time over any of them that lengthens the wait by a quarter or more in some method. An untested one may still be the slowest. A rate is along that one way, and counts no time in any minimum but the start. A hop's end may fall further. A single hop may be undone, so these aren't the activation energies of diffusion. Climbing-image nudged elastic bands (NEBs) ran towards the likeliest neighbouring minima. A saddle was sought at each hump, and any that converged was relaxed down both sides, until saddles, or NEBs with no hump, joined the two ends, or a few rounds had run. The lowest hops found are given, with each sort of end in turn. Rates are from harmonic transition-state theory with quantum modes and no thermal expansion, times Skodje and Truhlar's tunnelling factor for a parabolic barrier. A prefactor is one saddle's rate divided by exp(−barrier/kT), so it includes the zero-point energy, which the barrier leaves out. Every method's rate has r²SCAN's prefactor, in which any other mode within 15 cm⁻¹ of zero counts as 15. The modes are the whole cell's, at the lower cutoff. Structures and charges are r²SCAN's. A metal counts as bonded to O and to H within 2.65 and 2.45 Å for In, 2.75 and 2.45 Å for Hf and 2.5 and 2.25 Å for Zn. A bond to O is broken or made if it passes that by 0.15 Å on both sides. Coordinates are in Å from the O, the vacant site, the H or the middle of two H.", "film's_making": "The film is modelled by 6 cubic and periodic cells of 145 atoms, with no surface and no hydrogen of their own. They're fully oxidised (In at +3, Hf at +4, Zn at +2), so no cation dopes them, and they have no carriers. A learned potential cooled each from a melt, at 30 K/ps from 1,900 to 700 K, at no pressure. Its cations began mixed at random, and cells so small can't show whether they would separate. 1 more of this film's cells was dropped for beginning to crystallise. r²SCAN relaxed the cells to zero pressure, though a cube keeps a shear stress, mostly of 1 to 2 GPa, and aged them: it put a vacancy (neutral, and +2) or a proton at each O, or a hydride beside each metal atom, relaxed, undid that and relaxed again, and kept forms that were over 0.04 eV lower with no O–O or metal–metal bond. A wider search can still find lower ones. A sputtered or ALD film isn't made so, and its structure may differ.", "known_errors": "A random sample of defects was repeated, across some tens of amorphous oxides of In or Sn with various other cations. At the same structures, 55 r²SCAN barriers differed in VASP by 0.04 eV (root mean square; 5% of their mean). Against the RPA at the same structures, 227 barriers differed by 14% of their mean in r²SCAN, 8% in HSE06, 7% in DD-PBE0 and 18% in HISS (root mean squares). On average r²SCAN's were 7% lower, and HISS's 7% higher. The following tests are of the same methods in amorphous In–Ga–Zn oxides, and not in this film. At 34 sites r²SCAN's search was repeated with twice the effort and another seed. Of their 50 lowest barriers, 37 stayed within 0.05 eV. The rest moved by a median of 24%, and three several-fold, mostly as the defect began in another form. At the full cutoff and with opposite finite differences, 12 hops' r²SCAN prefactors moved by 0.08 of a decade (root mean square; 20%), but the harmonic approximation itself wasn't tested. Converged again in cells eight times as large, in r²SCAN at the lower cutoff, 61 barriers moved by 0.10 eV (root mean square; 12% of their mean), and most where the defect rearranges the film widely. Nine more had saddles whose filled level lay over r²SCAN's conduction edge or within 0.3 eV of it, and at least four of those ionised. Even with their electrons kept at the defect, the nine fell by 25% on average (17% in HSE06 at those structures), and two by over 75%. ", "lab_check": "Nothing that this method gives for defects in this film has been checked against measurements. Against six measured amorphous oxides with Sn or Mg, HSE06's gaps were on average 31% too narrow, and HISS's and DD-PBE0's 12 and 15% off (root mean squares). What follows is of the same method in oxides of In, Ga and Zn alone. We found no measured barrier or rate that is known to be this defect's, so these values are unchecked. Models of films' anneals and transistors' drift that were built on like calculations have missed their tests against measurements.", "cell": {"atoms": "In30 Hf10 Zn20 O85", "side_Å": 12.21, "film's_density_g/cm³": 7.16}, "site": "cell 2, site 131 (In2HfZn), an O that was chosen at random, apart from its cell's others", "charges": [{"charge": "+2", "start": {"vacant_O_site_in_the_perfect_film,_which_isn't_the_chosen_one": {"its_metals_(and_how_many_O_each_has)": "Zn at 2.02 Å (4 O), In at 2.08 Å (5 O), In at 2.11 Å (5 O)", "Bader_charge_e": -1.28, "electron's_potential_energy_over_the_mean_at_O_eV": 0.63}}, "search": "29 relaxations at neighbouring places, 71 NEBs and 61 saddles", "hops": [{"hop": "the vacancy moves", "saddles_on_the_way": 3, "at_the_highest": "a rearrangement on the way", "film's_change": {"furthest_move": "O by 2.17 Å", "move_over_0.5_Å": "3 O, 3 In and 3 Zn", "bonds_broken": "4 In–O, 1 Hf–O and 3 Zn–O", "bonds_made": "5 In–O and 3 Zn–O"}, "saddle": {"its_unstable_mode_moves_most": "Zn", "moving_O's_metals": "In at 2.10 Å (5 O), In at 2.18 Å (5 O), In at 2.45 Å (6 O), Zn at 2.48 Å (6 O)", "atoms_within_3.5_Å_of_the_moving_O_xyz": "O 0.00 0.00 0.00; In 0.11 -0.59 2.01; In 1.20 1.64 -0.78; In -0.99 -0.55 -2.17; Zn 1.81 -1.41 -0.95; O 2.71 0.24 -0.86; O -0.11 1.36 -2.51; O 2.09 -1.46 1.49; O -2.81 -0.51 -1.07; O 0.94 -1.36 -2.76; O -1.84 -1.40 2.29; In -2.79 -1.83 0.49", "imaginary_wavenumber_cm⁻¹": 72}, "end": {"metals_about_the_emptied_site": "In3"}, "end_over_the_start_eV": {"r²SCAN": 0.48, "HSE06": 0.58, "DD-PBE0": 0.58, "HISS": 0.68, "HSE06, relaxed": 0.58}, "barrier_eV": {"r²SCAN": 0.72, "HSE06": 0.81, "DD-PBE0": 0.81, "HISS": 0.92, "HSE06, relaxed": 0.82}, "barrier's_range_across_methods": {"eV": 0.2, "percent_of_their_mean": 24}, "zero-point_change_eV": 0.0, "rates": {"100 °C": {"prefactor_THz": 1.6, "log10_of_the_rate_per_second": {"r²SCAN": 2.4, "HSE06": 1.2, "DD-PBE0": 1.2, "HISS": -0.2, "HSE06, relaxed": 1.1}, "range_in_decades": 2.7}, "250 °C": {"prefactor_THz": 1.7, "log10_of_the_rate_per_second": {"r²SCAN": 5.3, "HSE06": 4.4, "DD-PBE0": 4.4, "HISS": 3.4, "HSE06, relaxed": 4.3}, "range_in_decades": 1.9}, "400 °C": {"prefactor_THz": 1.7, "log10_of_the_rate_per_second": {"r²SCAN": 6.8, "HSE06": 6.2, "DD-PBE0": 6.1, "HISS": 5.3, "HSE06, relaxed": 6.1}, "range_in_decades": 1.5}}}, {"hop": "the vacancy moves", "saddles_on_the_way": 1, "film's_change": {"furthest_move": "O by 2.27 Å", "move_over_0.5_Å": "2 O, 2 In, 1 Zn and 1 Hf", "bonds_broken": "3 In–O, 1 Hf–O and 1 Zn–O", "bonds_made": "1 In–O, 1 Hf–O and 2 Zn–O"}, "saddle": {"its_unstable_mode_moves_most": "O", "moving_O's_metals": "Zn at 1.87 Å (4 O), Zn at 2.02 Å (5 O), In at 2.05 Å (5 O)", "atoms_within_3.5_Å_of_the_moving_O_xyz": "O 0.00 0.00 0.00; Zn -0.03 0.14 1.86; Zn 1.41 -1.45 0.03; In -0.23 0.32 -2.01; O 0.69 -1.60 -1.94; O 1.46 -1.12 2.20; O -0.20 2.03 2.24; O 0.14 -3.05 0.52; O 1.87 0.91 -2.33; In -1.90 -2.34 1.23; O -1.28 2.18 -2.07; O -1.76 -0.44 2.74; Zn -0.61 -2.96 -1.57; O 2.97 1.04 1.37; O 3.32 -0.76 -0.78", "imaginary_wavenumber_cm⁻¹": 104}, "end": {"metals_about_the_emptied_site": "InHfZn"}, "end_over_the_start_eV": {"r²SCAN": 0.37, "HSE06": 0.48, "DD-PBE0": 0.49, "HISS": 0.73, "HSE06, relaxed": 0.47}, "barrier_eV": {"r²SCAN": 1.12, "HSE06": 1.27, "DD-PBE0": 1.28, "HISS": 1.51, "HSE06, relaxed": 1.28}, "barrier's_range_across_methods": {"eV": 0.39, "percent_of_their_mean": 30}, "zero-point_change_eV": -0.06, "rates": {"100 °C": {"prefactor_THz": 24.0, "log10_of_the_rate_per_second": {"r²SCAN": -1.7, "HSE06": -3.8, "DD-PBE0": -3.9, "HISS": -7.0, "HSE06, relaxed": -3.9}, "range_in_decades": 5.3}, "250 °C": {"prefactor_THz": 19.0, "log10_of_the_rate_per_second": {"r²SCAN": 2.5, "HSE06": 1.1, "DD-PBE0": 1.0, "HISS": -1.2, "HSE06, relaxed": 1.0}, "range_in_decades": 3.7}, "400 °C": {"prefactor_THz": 18.0, "log10_of_the_rate_per_second": {"r²SCAN": 4.9, "HSE06": 3.7, "DD-PBE0": 3.7, "HISS": 2.0, "HSE06, relaxed": 3.7}, "range_in_decades": 2.9}}}, {"hop": "the vacancy moves", "saddles_on_the_way": 2, "film's_change": {"furthest_move": "O by 3.40 Å", "move_over_0.5_Å": "5 O, 3 In and 3 Zn", "bonds_broken": "5 In–O and 6 Zn–O", "bonds_made": "3 In–O and 5 Zn–O"}, "saddle": {"its_unstable_mode_moves_most": "O", "moving_O's_metals": "Zn at 1.97 Å (5 O), In at 2.02 Å (5 O), Zn at 2.15 Å (5 O), Zn at 2.44 Å (5 O)", "atoms_within_3.5_Å_of_the_moving_O_xyz": "O 0.00 0.00 0.00; Zn 0.65 1.45 1.16; In -1.55 -0.81 1.01; Zn 2.10 -0.40 -0.25; Zn -0.08 -1.62 -1.83; O 1.33 -0.36 -2.16; O 1.49 2.10 -0.54; In 0.36 1.49 -2.20; O -1.96 -1.42 -1.23; O 2.10 0.18 1.90; O -1.25 0.81 2.56; O -0.31 -1.80 2.53; Zn 1.57 -1.71 2.13; O 2.45 -2.30 0.34", "imaginary_wavenumber_cm⁻¹": 66}, "end": {"metals_about_the_emptied_site": "In2Zn2"}, "end_over_the_start_eV": {"r²SCAN": 0.66, "HSE06": 0.74, "DD-PBE0": 0.74, "HISS": 0.89, "HSE06, relaxed": 0.74}, "barrier_eV": {"r²SCAN": 1.22, "HSE06": 1.33, "DD-PBE0": 1.34, "HISS": 1.56, "HSE06, relaxed": 1.34}, "barrier's_range_across_methods": {"eV": 0.34, "percent_of_their_mean": 25}, "zero-point_change_eV": -0.04, "rates": {"100 °C": {"prefactor_THz": 180.0, "log10_of_the_rate_per_second": {"r²SCAN": -2.3, "HSE06": -3.7, "DD-PBE0": -3.9, "HISS": -6.9, "HSE06, relaxed": -3.8}, "range_in_decades": 4.6}, "250 °C": {"prefactor_THz": 160.0, "log10_of_the_rate_per_second": {"r²SCAN": 2.4, "HSE06": 1.4, "DD-PBE0": 1.3, "HISS": -0.8, "HSE06, relaxed": 1.3}, "range_in_decades": 3.3}, "400 °C": {"prefactor_THz": 160.0, "log10_of_the_rate_per_second": {"r²SCAN": 5.0, "HSE06": 4.2, "DD-PBE0": 4.1, "HISS": 2.5, "HSE06, relaxed": 4.2}, "range_in_decades": 2.5}}}], "notes": ["The search ended while the defect was still finding lower forms, so few of this one's hops were tried."]}, {"charge": "0", "start": {"vacant_O_site_in_the_perfect_film": {"its_metals_(and_how_many_O_each_has)": "Zn at 1.93 Å (4 O), In at 2.13 Å (6 O), In at 2.15 Å (6 O), Hf at 2.29 Å (6 O)", "Bader_charge_e": -1.32, "electron's_potential_energy_over_the_mean_at_O_eV": -0.29}, "trapped_electrons": {"of_the_highest_filled_level": "Zn with 3 O has 18% (and gains 0.47 e), In with 5 O has 11% (and gains 0.37 e), In with 5 O has 10% (and gains 0.40 e)", "closest_of_those_metals": "Zn–In at 2.68 Å, against 2.99 in the perfect film"}}, "search": "16 relaxations at neighbouring places, 14 NEBs and 15 saddles", "ionising": "It can give electrons to the conduction band. In r²SCAN the lowest such way found has its top 0.90 eV over the start. That is only an upper bound, and has no rate, since the band lies well over its true edge at this k-point. That way is lower than any hop that was found at this charge, so in r²SCAN it would probably ionise first.", "hops": [{"hop": "the vacancy moves", "saddles_on_the_way": 3, "film's_change": {"furthest_move": "O by 3.31 Å", "move_over_0.5_Å": "1 O", "bonds_broken": "2 In–O and 1 Zn–O", "bonds_made": "2 In–O and 2 Zn–O"}, "saddle": {"its_unstable_mode_moves_most": "O", "moving_O's_metals": "Zn at 1.97 Å (4 O), Hf at 2.08 Å (5 O), In at 2.33 Å (6 O), In at 2.64 Å (5 O)", "atoms_within_3.5_Å_of_the_moving_O_xyz": "O 0.00 0.00 0.00; Zn -1.49 1.17 0.55; Hf -0.40 -1.81 -0.94; In 0.86 1.00 -1.92; O 1.34 -1.18 -1.94; In 2.09 -0.67 1.47; O -2.08 -1.88 0.22; O 1.17 0.85 2.56; O 2.91 0.40 -0.16; O 1.34 2.67 -0.26; O -2.35 0.42 2.16; In -2.60 0.22 -2.00", "imaginary_wavenumber_cm⁻¹": 164}, "end": {"trapped_electrons": {"of_the_highest_filled_level": "In with 4 O has 35% (and gains 0.99 e), Hf with 5 O has 8% (and gains 0.12 e)", "closest_of_those_metals": "In–Hf at 3.27 Å, against 3.58 in the perfect film"}, "metals_about_the_emptied_site": "In2Hf"}, "end_over_the_start_eV": {"r²SCAN": -0.46, "HSE06": -0.52, "DD-PBE0": -0.51, "HISS": -0.52, "HSE06, relaxed": -0.53}, "barrier_eV": {"r²SCAN": 0.93, "HSE06": 1.14, "DD-PBE0": 1.21, "HISS": 1.58, "HSE06, relaxed": 1.14}, "barrier's_range_across_methods": {"eV": 0.65, "percent_of_their_mean": 54}, "zero-point_change_eV": -0.08, "rates": {"100 °C": {"prefactor_THz": 240.0, "log10_of_the_rate_per_second": {"DD-PBE0": -1.9, "HISS": -7.0}, "range_in_decades": 5.1}, "250 °C": {"prefactor_THz": 180.0, "log10_of_the_rate_per_second": {"DD-PBE0": 2.6, "HISS": -1.0}, "range_in_decades": 3.6}, "400 °C": {"prefactor_THz": 160.0, "log10_of_the_rate_per_second": {"DD-PBE0": 5.2, "HISS": 2.4}, "range_in_decades": 2.8}}, "notes": ["At the saddle, in r²SCAN, HSE06 and relaxed HSE06, the highest filled level lies over the conduction edge or within 0.3 eV of it, so in a larger cell the band may take its electrons."]}], "notes": ["The search went on past any minimum in which its electrons stayed on the same two metals, or in the same lone pair of a Sn, Sb or Ge, and counted that as its own site."]}], "note_on_the_runs": "A run of rough relaxations has up to four, with the time of all and the steps of the longest.", "run_times": ["rough r²SCAN relaxations of a search, in our DFT code, 15 runs (144 atoms): 185 to 1,478 s each on 4 vCPUs (AMD EPYC, Intel Xeon).", "rough r²SCAN bands, with their saddles and descents, in our DFT code, 85 runs (144 atoms): 126 to 4,614 s each on 4 vCPUs (AMD EPYC, Intel Xeon).", "r²SCAN saddle search and single point, in our DFT code, 5 runs (144 atoms): 242 to 440 s each on 8 vCPUs (AMD EPYC, Intel Xeon).", "single points in HSE06, DD-PBE0, HISS, with the search for lower states, in our DFT code, 8 runs (144 atoms): 41 to 116 s each on one H100.", "HSE06 saddle search and single point, in our DFT code, 4 runs (144 atoms): 29 to 35 s each on one H100.", "r²SCAN relaxation and single point, in our DFT code, 4 runs (144 atoms): 155 to 392 s each on 8 vCPUs (AMD EPYC, Intel Xeon).", "HSE06 relaxation and single point, in our DFT code, 4 runs (144 atoms): 21 to 29 s each on one H100.", "the whole cell's rough r²SCAN force constants, by finite differences, in our DFT code, 7 runs (144 atoms): 132 to 160 s each on one H100.", "single points in r²SCAN, HSE06, DD-PBE0, HISS, with the search for lower states, in our DFT code, 2 runs (144 atoms): 51 to 84 s each on one H100."]}